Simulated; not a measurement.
{"property": "binding of a point defect to a dislocation", "host": "Pt", "host_structure": "fcc", "dislocation": "1/2⟨110⟩ edge dislocation", "burgers_vector": "1/2⟨110⟩, 2.77 Å long", "line": "⟨112⟩", "glide_plane": "{111}", "defect": "Cr in place of Pt", "series": ["Substitutes for Pt, and its vacancy, at the 1/2⟨110⟩ edge dislocation in Pt, by defect", "Cr in place of Pt at the dislocations of Pt, by dislocation", "Substitutional Cr at the 1/2⟨110⟩ edge dislocation in fcc elements, by host"], "definition": "The defect's energy in the perfect crystal less that at its best place found at the core, each over the same cell without it, so that a positive value means attraction. The defect is defined by the atoms added and removed, and may take any shape.", "cell": "A periodic cell of 744 atoms, 9.6 Å long along the line, has two straight dislocations of opposite sign. Each lies 25 Å from the nearest other, and the cell was strained to cancel its mean normal stresses across the line, which leaves shear stresses of up to 0.5 GPa. Like dislocations repeat every 43 Å on a glide plane, which makes a split or spread core narrower than a lone one. One dislocation takes the defect.", "method": "Plane-wave PAW DFT in our DFT code, at 0 K, with no vibrations or spin–orbit coupling. Every run has a cutoff of 330 eV (the middle of its fade, and below the program's default for many elements), with our DFT code's larger frozen core for Pt, and Gaussian smearing of 0.25 eV. PBEsol relaxed the structures, at its own lattice. The values in r²SCAN and RPBE are single points on those, scaled to each one's own volume. Each supercell's energy follows our DFT code's search for lower electronic states, magnetic ones included. The reference is a perfect supercell of 288 atoms with the same length along the line. Forces are under 0.02 eV/Å, with the atoms over 11 Å across the line from the defect held, on a 1×1×2 k-mesh that is shifted by a quarter step. Half-shifted meshes of 1×2×6 and 3×3×7 in the two cells, run from the same moments with no new search, change PBEsol's binding by +0.01 eV, which is added to each method's value. They also decide between places within 0.08 eV.", "search": "At the core the learned potential PET-OMat made 47 relaxations, from unlike sites and from random leaps. DFT relaxed 6 structures: the lowest of those and some sites picked for their strain or bonding. The perfect crystal was searched likewise, with 1 in DFT.", "known_errors": "This kind of calculation narrowly missed its check against measurements. r²SCAN gave 9 of 13 bindings within a factor of 1.5 (median error 18%), while H in Al, N in Fe, O in Ta and Ag in Al were 36 to 70% too weak. Differences between like cases had 13 of 16 signs right, but a median error of 53%, where 50% was allowed. That covers only the hosts Al, Fe, Ni, Cu, Ag, Ta and W. In a test with embedded-atom potentials, this cell bound a vacancy 16% more strongly in Al and 26% more strongly in Cu than a cell over twice as wide. In 5 DFT repeats, a line at least half as long again changed the binding by 0.015 eV (3%) on average. In 11 random cases, a search twice as wide and from another seed changed none by over 0.03 eV (3%). On nine bindings in Al, Cu, Mo and W, eight of them in smaller cells, r²SCAN in VASP differed by 0.012 eV (2%) on average, and by at most 0.035 eV (9%). On 27 in Al, Nb and Ta it differed by 0.029 eV (4%) on average, and most for Fe, whose moments differed too: by 0.12 eV (14%) in Ta, and by 0.23 eV in Nb, where our DFT code found no binding. In 58 tests of r²SCAN, PBEsol and RPBE on small cells, these settings gave forces within 0.5% of those at 600 eV with the default cores.", "doubts": ["Some of these results are doubtful; see the notes after them."], "binding_energy_eV": {"PBEsol": -0.02, "r²SCAN": -0.05, "RPBE": -0.02}, "agreement": "At least one is within 0.03 eV of zero, so the sign is unsure. They span 0.03 eV, or 100% of their mean size.", "by_place": {"about": "PBEsol's binding at each unlike place that it relaxed, on the relaxations' mesh, plus the finer meshes' change of the best place's binding. So the other rows can be 0.1 eV off.", "columns": ["x from the core's middle (Å)", "y", "the clean site's volume (% over the crystal's)", "nearest atoms", "binding (eV)"], "rows": [[-0.5, -3.3, -0.8, "12 Pt at 2.64–2.83 Å", -0.02], [7.8, -12.2, -0.1, "12 Pt at 2.71–2.74 Å", -0.02, "between the dislocations"], [-4.5, -3.2, -1.2, "12 Pt at 2.64–2.77 Å", -0.04], [-3.1, -1.0, -1.6, "11 Pt at 2.55–2.76 Å", -0.1], [3.5, -1.0, -1.5, "11 Pt at 2.55–2.76 Å", -0.1], [-0.5, 1.3, 8.3, "12 Pt at 2.60–3.09 Å", -0.21]]}, "structures_in_PBEsol": {"about": "Of the main states. Atoms are given in Å from the guest, with z along the line, and at the core y normal to {111}. The crystal's nearest neighbours are 2.77 Å apart. A Löwdin charge depends on its basis, and suits only a comparison of the two places.", "clean_core": {"atoms_unlike_the_crystal's_by_common_neighbour_analysis_in_4.80_ang_of_line": {"hcp": 6, "other": 8}}, "at_the_core": {"ang_from_the_core's_middle": 3.3, "side": "the extra half-plane's (compressed)", "clean_site's_Voronoi_volume_percent_over_the_crystal's": -0.8, "nearest_atoms": "12 Pt at 2.64–2.83 Å", "ang_off_its_site": 0.01, "host_atoms_that_moved_over_0.3_bonds": 0, "Lowdin_charge_e": 0.42, "moment_added_to_the_cell_muB": 1.8, "guest's_Hirshfeld_moment_muB": 2.21, "atoms": ["Cr 0.00 0.00 0.00", "Pt 2.64 0.00 0.01", "Pt -2.65 0.03 0.02", "Pt 1.33 0.00 2.36", "Pt -1.33 0.00 -2.36", "Pt 1.33 -0.02 -2.37", "Pt -1.35 -2.24 -0.75", "Pt -1.33 0.01 2.37", "Pt -1.28 2.29 0.72", "Pt 1.33 -2.25 -0.75", "Pt 1.32 2.29 0.71", "Pt -0.01 -2.25 1.61", "Pt 0.01 2.29 -1.67", "Pt -2.59 2.35 -1.63", "Pt 2.62 2.33 -1.66", "Pt 0.02 2.34 3.11", "Pt -2.72 -2.25 1.65", "Pt 2.71 -2.28 1.65", "Pt -0.01 -2.30 -3.17"]}, "in_the_perfect_crystal": {"nearest_atoms": "12 Pt at 2.72–2.73 Å", "ang_off_its_site": 0.0, "host_atoms_that_moved_over_0.3_bonds": 0, "Lowdin_charge_e": 0.42, "moment_added_to_the_cell_muB": 1.6, "guest's_Hirshfeld_moment_muB": 2.21, "atoms": ["Cr 0.00 0.00 0.00", "Pt 0.00 2.22 -1.57", "Pt 0.00 -2.22 1.57", "Pt -2.72 0.00 0.00", "Pt 2.72 0.00 0.00", "Pt 1.36 2.22 0.79", "Pt -1.36 -2.22 -0.79", "Pt -1.36 2.22 0.79", "Pt 1.36 -2.22 -0.79", "Pt 1.36 0.00 -2.36", "Pt -1.36 0.00 -2.36", "Pt -1.36 0.00 2.36", "Pt 1.36 0.00 2.36", "Pt -2.77 2.26 -1.60", "Pt 2.77 2.26 -1.60", "Pt -2.77 -2.26 1.60", "Pt 2.77 -2.26 1.60", "Pt 0.00 -2.26 -3.21", "Pt 0.00 2.26 3.21"]}}, "notes_on_the_results": {"doubts": ["The defect is hardly bound or is repelled, so the value is only that of the best place tried, 3 Å from the core's middle, and would tend to zero farther out."]}, "run_times": ["PBEsol relaxation of the host alone in the dipole's cell, with a search for lower electronic states, in our DFT code (744 atoms): 290 s on one H100.", "a search of a defect's sites and shapes, with the learned potential PET-OMat, 2 runs (288 to 744 atoms): 50 to 170 s each on 16 vCPUs (AMD EPYC 9755).", "PBEsol relaxation of the defect in the dipole's cell, with a search for lower electronic states, in our DFT code, 6 runs (744 atoms): 210 to 363 s each on one H100.", "PBEsol single point of the host alone in the dipole's cell, on a finer mesh, in our DFT code (744 atoms): 51 s on one H100.", "PBEsol single point of the defect in the dipole's cell, on a finer mesh, in our DFT code, 3 runs (744 atoms): 146 to 170 s each on one H100.", "r²SCAN single point of the defect in the dipole's cell, with a search for lower electronic states, in our DFT code (744 atoms): 237 s on one H100.", "r²SCAN single point of the host alone in the dipole's cell, with a search for lower electronic states, in our DFT code (744 atoms): 395 s on one H100.", "RPBE single point of the defect in the dipole's cell, with a search for lower electronic states, in our DFT code (744 atoms): 156 s on one H100.", "RPBE single point of the host alone in the dipole's cell, with a search for lower electronic states, in our DFT code (744 atoms): 213 s on one H100.", "PBEsol relaxation of the host alone in the perfect supercell, with a search for lower electronic states, in our DFT code (288 atoms): 32 s on one H100.", "PBEsol relaxation of the defect in the perfect supercell, with a search for lower electronic states, in our DFT code (288 atoms): 38 s on one H100.", "PBEsol single point of the host alone in the perfect supercell, on a finer mesh, in our DFT code (288 atoms): 36 s on one H100.", "PBEsol single point of the defect in the perfect supercell, on a finer mesh, in our DFT code (288 atoms): 87 s on one H100.", "r²SCAN single point of the defect in the perfect supercell, with a search for lower electronic states, in our DFT code (288 atoms): 41 s on one H100.", "r²SCAN single point of the host alone in the perfect supercell, with a search for lower electronic states, in our DFT code (288 atoms): 52 s on one H100.", "RPBE single point of the defect in the perfect supercell, with a search for lower electronic states, in our DFT code (288 atoms): 29 s on one H100.", "RPBE single point of the host alone in the perfect supercell, with a search for lower electronic states, in our DFT code (288 atoms): 32 s on one H100."]}